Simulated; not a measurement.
{"material": "Pm-3m VRh₃(110) on F-43m HoNiSb(110)", "family": "metals on semiconductors and insulators", "design": {"substrate": "HoNiSb", "film": "VRh3", "fit": 1}, "method": "One abrupt interface between two stoichiometric slabs in vacuum, at 0 K, with the film strained to the substrate. Indices are on the axes of each space group's standard setting. Each crystal was relaxed beforehand in r²SCAN+rVV10 in VASP. The learned potential PET-MAD ranked its faces and endings, and with D3 chose the arrangement, and but for magnetic metals and some other magnets set the film's thinning and inner displacements and each slab's far face, which DFT holds as they are. r²SCAN+rVV10 in our DFT code (PAW, 480 eV, dipole correction) relaxed up to 6 Å on each side of the interface, and the same atoms of each slab alone, for up to three pairs of endings. The values are those of the pair with the highest work of separation less the cost of its two cuts, which is the potential's less what the bare slabs gain in DFT. Band edges are those of the unstrained bulk crystals in HSE06, plus any spin–orbit shift from r²SCAN in VASP, lined up by the atoms' potentials in each slab's middle, and followed to the interface along any field there.", "check_against_measurements": {"summary": "The barriers were compared with published measurements on 249 pairs, whatever face was measured and with a pair's two barriers related by its measured gap, and were 0.45 eV off for electrons and 0.53 for holes (root mean square), with the largest misses on wide gaps. Their differences between two substrates under one metal beat predicting none, though for electrons only narrowly without the gaps of over 5 eV, but those between two metals on one substrate didn't: they were 0.44 eV off against 0.38, though 70% of those measured at 0.2 eV or more had the right sign. The works were compared with those of 62 pairs, mostly from liquid drops on ceramics or glass and then raised by 28% (the median by which the solid metals' calculated surface energies exceed their liquids' measured surface tensions), and were 0.76 J/m² too high on average, most of all on nitrides, SiC and diamond, and their differences were worse than predicting none (1.04 against 0.54 J/m²). The dipole is unchecked. Where two metals' barriers were calculated to differ by 0.65 eV or more, the measured difference was typically a third of that, so a ranking of metals is the calculation's, and may not hold in real contacts. The 25 electron barriers that were calculated at 0.6 eV or less, with 1.5 eV or more for holes, were 0.5 eV too low on average. About a fifth of the library was added after this comparison: most of its magnets, ordered alloys and semimetals, every crystal of over 24 atoms, and those with Pr, Nd or a noble gas. Eleven electron barriers with those metals, seven of them Cr's, were then 0.77 eV off, or 0.43 without Cr on BN, which was 2.2 eV too low. Three more were stopped unfinished.", "properties": {"electron barrier": {"bar": "missed, with an error in a change of substrate of 0.63 eV, against a bar of 0.40 and 1.31 for predicting no change", "least_change_taken_as_resolved": "0.65 eV"}, "hole barrier": {"bar": "missed, with an error in a change of substrate of 0.80 eV, against a bar of 0.40 and 1.71 for predicting no change", "least_change_taken_as_resolved": "0.8 eV"}}, "failed": {"a barrier's change between two metals on one substrate": "an error of 0.44 eV, against a bar of 0.40 and 0.38 for predicting no change", "work of separation": "an error in a change of 1.04 J/m², against a bar of 0.45 and 0.54 for predicting no change"}}, "known_limit": "Against measurements of liquid metals on crystals with a gap, this method's works of separation did worse than predicting no change. They are those of ideal, clean faces, and can be many times the measured ones, above all on diamond, SiC and nitrides. Where our DFT code holds a lanthanide's 4f shell in the core, it uses pslibrary's PAW files with an added f projector. That projector was set by agreement with VASP, so a repeat in VASP isn't wholly independent.", "warnings": ["The 4f electrons of Ho are held in the core, as for a trivalent atom, by pslibrary's PAW files with an added f projector that was set by agreement with VASP.", "Nothing tests how far the two crystals would react in time, or whether this interface could be grown. Other faces, endings or oxygen contents can give very different values."], "caution": "Some of these results are doubtful; see the notes after them.", "substrate": {"formula": "HoNiSb", "space_group": "F-43m", "lattice_lengths_A": [6.273, 6.273, 6.273], "face": "(110)", "cells_in_the_ending": 1, "outer_planes_before_relaxing": "HoNiSb, HoNiSb at 2.2 Å", "on_the_relaxed_bare_face": "each element's outermost atom lies at a depth of 0.0 Å for Sb, 0.1 Å for Ho and 0.3 Å for Ni", "hse06_gap_eV": 0.41, "r2scan_rvv10_gap_without_spin_orbit_coupling_eV": 0.39, "spin_orbit_coupling_included": true, "bare_ionisation_energy_eV": 3.88, "bare_electron_affinity_eV": 3.47}, "film": {"formula": "VRh3", "space_group": "Pm-3m", "lattice_lengths_A": [3.769, 3.769, 3.769], "face": "(110)", "cells_in_the_ending": 1, "outer_planes_before_relaxing": "Rh, VRh at 1.3 Å, Rh₂ at 2.7 Å (the cut goes through a plane of Rh₂, and leaves it partly filled, with Rh)", "on_the_relaxed_bare_face": "each element's outermost atom lies at a depth of 0.0 Å for Rh and 1.3 Å for V", "note": "The lattice lengths are the unstrained crystal's, and the bare levels the strained film's.", "bare_work_function_eV": 4.19}, "fit": "3 cells of VRh₃(110) on 2 of HoNiSb(110), with [1-11] along [001], in 55.6 Å² and 120 atoms; the film is strained by −3.9% and −3.9% in the plane and +3.1% along its normal", "values": {"electron_barrier_eV": 0.31, "hole_barrier_eV": 0.11, "work_of_separation_J_per_m2": 3.59, "shortest_distance_across_A": 2.39, "interface_dipole_eV": 0.41}, "standard_errors": {"work_of_separation_J_per_m2": 0.2, "electron_barrier_eV": 0.03, "hole_barrier_eV": 0.03, "interface_dipole_eV": 0.13, "shortest_distance_across_A": 0.08}, "definitions": {"electron_barrier_eV": "The substrate's conduction edge less the Fermi level.", "hole_barrier_eV": "The Fermi level less the substrate's valence edge.", "work_of_separation_J_per_m2": "The energy to part the interface into two relaxed slabs, with the film still strained.", "shortest_distance_across_A": "The shortest distance between an atom of the substrate and one of the film.", "interface_dipole_eV": "How far joining raises the film's levels against the substrate's, from where a common vacuum level puts them.", "standard_errors": "Rough allowances for tied endings, a field in a slab, charge in r²SCAN's bands or a semimetal's gap on the k-mesh. They aren't statistical, and leave out the method's own error."}, "search": ["the learned potential PET-MAD, with D3's dispersion, relaxed 32 placings of 3 pairs of endings, and has a work of separation of 3.66 J/m² for this one", "HoNiSb ends, before relaxing and in one cell of its face, in HoNiSb, HoNiSb at 2.2 Å", "VRh₃ ends, before relaxing and in one cell of its face, in Rh, VRh at 1.3 Å, Rh₂ at 2.7 Å (the cut goes through a plane of Rh₂, and leaves it partly filled, with Rh)", "the potential has no spin, and was given Y in place of Ho"], "other_endings": ["in the same DFT with VRh₃ ending in Rh₂, VRh at 1.3 Å, Rh₂ at 2.7 Å, which ranks 0.08 J/m² behind: electron barrier 0.25 eV, hole barrier 0.16 eV, dipole +0.67 eV and work of separation 3.39 J/m², with a bare work function of 4.39 eV for VRh₃ and Rh–Ni nearest across (its joined cell's furthest atom, of Ni, moved 1.13 Å)", "in the same DFT with VRh₃ ending in VRh, Rh₂ at 1.3 Å, VRh at 2.7 Å, which ranks 0.25 J/m² behind: electron barrier 0.24 eV, hole barrier 0.17 eV, dipole +0.63 eV and work of separation 3.20 J/m², with a bare work function of 4.34 eV for VRh₃ and V–Ni nearest across (its joined cell's furthest atom, of Ni, moved 1.32 Å; less sure, for a rearranged joined cell)", "another pair of endings ties with the first, in this ranking or in the potential's alone, so its values could have come first"], "bonding": "shortest distance across 2.39 Å (Rh–Ni, the film's atom first); contacts within 1.17 times their covalent radii and 0.7 Å of both atoms' shortest: Rh–Ni 9.0 per nm² at 2.39–2.88 Å, Rh–Sb 12.6 per nm² at 2.60–3.14 Å, V–Ni 1.8 per nm² at 2.62 Å, Rh–Ho 16.2 per nm² at 2.68–3.35 Å, V–Sb 3.6 per nm² at 3.06–3.16 Å, V–Ho 5.4 per nm² at 3.23–3.43 Å", "structure": {"cell_A": [[0.0, 6.273, 0.0], [-8.871, 0.0, 0.0], [0.0, 0.0, 48.0]], "symbols": "Ho Ni Sb Ho Ni Sb Ho Ni Sb Ho Ni Sb Ho Ni Sb Ho Ni Sb Ho Ni Sb Ho Ni Sb Ho Ni Sb Ho Ni Sb Ho Ni Sb Ho Ni Sb Ho Ni Sb Ho Ni Sb Ho Ni Sb Ho Ni Sb Ho Ni Sb Ho Ni Sb Ho Ni Sb Ho Ni Sb Rh V Rh Rh Rh V Rh Rh Rh V Rh Rh Rh V Rh Rh Rh V Rh Rh Rh V Rh Rh Rh V Rh Rh Rh V Rh Rh Rh V Rh Rh Rh V Rh Rh Rh V Rh Rh Rh V Rh Rh Rh V Rh Rh Rh V Rh Rh Rh V Rh Rh", "substrate_atoms": 60, "positions_from_the_learned_potential_A": [[-2.22, 3.19, 6.6], [-4.44, 1.5, 6.8], [-2.22, 0.06, 6.55], [-4.44, 6.27, 8.87], [-2.22, 4.68, 8.86], [-4.44, 3.15, 8.84], [-2.22, 3.14, 11.1], [-4.44, 1.57, 11.1], [-2.22, 0.0, 11.1], [-4.44, 0.0, 13.32], [-2.22, 4.7, 13.32], [-4.44, 3.14, 13.32], [-2.22, 3.14, 15.54], [-4.44, 1.57, 15.54], [-2.22, 0.0, 15.54], [-4.44, 0.0, 17.75], [-2.22, 4.7, 17.75], [-4.44, 3.14, 17.75], [-2.22, 3.14, 19.97], [-4.44, 1.57, 19.97], [-2.22, 0.0, 19.97], [-4.44, 6.27, 22.21], [-2.21, 4.71, 22.19], [-4.44, 3.14, 22.18], [-2.24, 3.14, 24.41], [-4.45, 1.56, 24.35], [-2.2, 0.02, 24.45], [-4.4, 0.21, 26.81], [-2.33, 4.79, 26.51], [-4.5, 3.29, 26.59], [-6.66, 3.19, 6.6], [-0.0, 1.5, 6.8], [-6.65, 0.06, 6.55], [-8.87, 6.27, 8.87], [-6.65, 4.68, 8.86], [-0.0, 3.15, 8.84], [-6.65, 3.14, 11.1], [0.0, 1.57, 11.1], [-6.65, 0.0, 11.1], [-8.87, 0.0, 13.32], [-6.65, 4.7, 13.32], [0.0, 3.14, 13.32], [-6.65, 3.14, 15.54], [0.0, 1.57, 15.54], [-6.65, 0.0, 15.54], [0.0, 0.0, 17.75], [-6.65, 4.7, 17.75], [-8.87, 3.14, 17.75], [-6.65, 3.14, 19.97], [-8.87, 1.57, 19.97], [-6.65, 0.0, 19.97], [-8.86, 6.27, 22.22], [-6.65, 4.7, 22.21], [-0.0, 3.13, 22.2], [-6.64, 3.14, 24.41], [-0.0, 1.56, 24.41], [-6.65, 0.01, 24.51], [-8.71, 0.25, 26.99], [-6.65, 4.73, 26.82], [-8.83, 3.27, 26.49], [-0.73, 4.66, 41.45], [-1.73, 0.11, 40.19], [-0.32, 2.11, 40.3], [-2.5, 2.16, 38.85], [-1.04, 4.22, 38.89], [-0.3, 2.13, 37.57], [-1.78, 0.04, 37.52], [-1.04, 4.22, 36.16], [-2.52, 2.13, 36.16], [-1.78, 0.04, 34.81], [-0.3, 2.13, 34.81], [-2.51, 2.13, 33.45], [-1.03, 4.24, 33.5], [-0.26, 2.07, 31.99], [-1.77, 0.07, 32.04], [-1.11, 4.17, 30.93], [-2.56, 2.21, 30.71], [-2.04, 0.23, 29.35], [-0.25, 2.18, 29.33], [-0.98, 4.57, 28.49], [-3.69, 0.48, 41.45], [-4.68, 2.2, 40.19], [-3.27, 4.2, 40.3], [-5.46, 4.25, 38.85], [-4.0, 0.04, 38.89], [-3.26, 4.22, 37.57], [-4.74, 2.13, 37.52], [-4.0, 0.04, 36.16], [-5.48, 4.22, 36.16], [-4.74, 2.13, 34.81], [-3.26, 4.22, 34.81], [-5.5, 4.22, 33.46], [-4.0, 0.04, 33.44], [-3.26, 4.23, 32.16], [-4.74, 2.13, 32.12], [-4.05, 0.06, 30.74], [-5.43, 4.19, 30.75], [-4.66, 2.16, 29.39], [-3.67, 4.58, 28.87], [-2.51, 2.25, 28.01], [-6.65, 2.57, 41.45], [-7.64, 4.3, 40.19], [-6.23, 0.02, 40.3], [-8.41, 0.07, 38.85], [-6.96, 2.13, 38.89], [-6.22, 0.04, 37.57], [-7.7, 4.22, 37.52], [-6.96, 2.13, 36.16], [-8.44, 0.04, 36.16], [-7.7, 4.22, 34.81], [-6.22, 0.04, 34.81], [-8.43, 0.03, 33.42], [-6.97, 2.12, 33.43], [-6.28, 0.03, 32.09], [-7.69, 4.2, 32.04], [-6.91, 2.0, 30.67], [-8.48, 6.2, 30.41], [-7.46, 4.18, 29.23], [-6.1, 6.18, 29.1], [-6.68, 2.32, 27.94]], "relaxed_positions_A": [[-2.22, 3.19, 6.6], [-4.44, 1.5, 6.8], [-2.22, 0.06, 6.55], [-4.44, 6.27, 8.87], [-2.22, 4.68, 8.86], [-4.44, 3.15, 8.84], [-2.22, 3.14, 11.1], [-4.44, 1.57, 11.1], [-2.22, 0.0, 11.1], [-4.44, 0.0, 13.32], [-2.22, 4.7, 13.32], [-4.44, 3.14, 13.32], [-2.22, 3.14, 15.54], [-4.44, 1.57, 15.54], [-2.22, 0.0, 15.54], [-4.44, 0.0, 17.75], [-2.22, 4.7, 17.75], [-4.44, 3.14, 17.75], [-2.22, 3.14, 19.97], [-4.44, 1.57, 19.97], [-2.22, 0.0, 19.97], [-4.44, 6.26, 22.2], [-2.21, 4.7, 22.18], [-4.44, 3.13, 22.17], [-2.24, 3.1, 24.38], [-4.45, 1.55, 24.35], [-2.21, -0.01, 24.43], [-4.38, 0.21, 26.82], [-2.36, 4.73, 26.45], [-4.51, 3.27, 26.5], [-6.66, 3.19, 6.6], [-0.0, 1.5, 6.8], [-6.65, 0.06, 6.55], [-8.87, 6.27, 8.87], [-6.65, 4.68, 8.86], [-0.0, 3.15, 8.84], [-6.65, 3.14, 11.1], [0.0, 1.57, 11.1], [-6.65, 0.0, 11.1], [-8.87, 0.0, 13.32], [-6.65, 4.7, 13.32], [0.0, 3.14, 13.32], [-6.65, 3.14, 15.54], [0.0, 1.57, 15.54], [-6.65, 0.0, 15.54], [0.0, 0.0, 17.75], [-6.65, 4.7, 17.75], [-8.87, 3.14, 17.75], [-6.65, 3.14, 19.97], [-8.87, 1.57, 19.97], [-6.65, 0.0, 19.97], [-8.86, 6.27, 22.21], [-6.66, 4.7, 22.2], [-0.0, 3.13, 22.18], [-6.65, 3.11, 24.38], [0.0, 1.55, 24.41], [-6.65, -0.02, 24.49], [-8.69, 0.24, 26.99], [-6.65, 4.72, 26.74], [-8.83, 3.25, 26.48], [-0.73, 4.69, 41.44], [-1.72, 0.15, 40.17], [-0.31, 2.14, 40.29], [-2.49, 2.19, 38.83], [-1.04, 4.25, 38.87], [-0.29, 2.16, 37.55], [-1.78, 0.07, 37.5], [-1.04, 4.25, 36.14], [-2.52, 2.16, 36.14], [-1.77, 0.07, 34.79], [-0.3, 2.16, 34.79], [-2.5, 2.16, 33.42], [-1.02, 4.26, 33.46], [-0.26, 2.1, 31.96], [-1.73, 0.1, 32.01], [-1.1, 4.2, 30.88], [-2.53, 2.22, 30.69], [-2.04, 0.25, 29.33], [-0.24, 2.21, 29.27], [-1.03, 4.6, 28.42], [-3.68, 0.51, 41.44], [-4.68, 2.24, 40.17], [-3.27, 4.23, 40.29], [-5.45, 4.28, 38.83], [-3.99, 0.07, 38.87], [-3.25, 4.25, 37.55], [-4.73, 2.16, 37.5], [-3.99, 0.07, 36.14], [-5.47, 4.25, 36.14], [-4.73, 2.16, 34.79], [-3.25, 4.25, 34.79], [-5.5, 4.25, 33.44], [-3.99, 0.07, 33.41], [-3.26, 4.26, 32.09], [-4.74, 2.16, 32.08], [-4.04, 0.06, 30.72], [-5.46, 4.22, 30.72], [-4.64, 2.21, 29.37], [-3.71, 4.61, 28.83], [-2.54, 2.3, 27.98], [-6.64, 2.6, 41.44], [-7.63, 4.33, 40.17], [-6.22, 0.05, 40.29], [-8.41, 0.1, 38.83], [-6.95, 2.16, 38.87], [-6.21, 0.07, 37.55], [-7.69, 4.25, 37.5], [-6.95, 2.16, 36.14], [-8.43, 0.07, 36.14], [-7.69, 4.25, 34.79], [-6.21, 0.07, 34.79], [-8.42, 0.05, 33.44], [-6.97, 2.16, 33.39], [-6.28, 0.06, 32.07], [-7.7, 4.27, 31.99], [-6.93, 2.01, 30.64], [-8.49, 6.21, 30.26], [-7.46, 4.18, 29.17], [-6.08, 6.2, 29.07], [-6.66, 2.34, 27.88]], "largest_force_eV_per_A": 0.02}, "notes_on_the_results": {"warnings": ["The joined cell has rearranged, moving an atom of Rh in VRh₃ by 2.7 Å, and another search could end elsewhere.", "Alone, the slab of VRh₃ has rearranged, moving an atom of Rh by 1.9 Å. Its bare levels are that slab's, and the work is measured against it."]}, "run_times": ["structure search with the learned potential PET-MAD and D3 (120 atoms): 314 s on 16 vCPUs (AMD EPYC).", "r²SCAN+rVV10 potentials and edges of a bulk crystal in our DFT code (3 atoms): 6 s on 16 vCPUs (AMD EPYC).", "HSE06 band edges of a bulk crystal in our DFT code (3 atoms): 23 s on 16 vCPUs (AMD EPYC).", "r²SCAN+rVV10 relaxation of a slab in our DFT code, 7 runs (60 to 120 atoms): 53 to 601 s each on 16 vCPUs (AMD EPYC, Intel Xeon).", "r²SCAN+rVV10 single point of a slab in our DFT code, 7 runs (60 to 120 atoms): 51 to 1,041 s each on 16 vCPUs (AMD EPYC, Intel Xeon)."]}